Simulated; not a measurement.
{"series": "Paramagnetic pairs with C on a site of N in orthorhombic Si₂N₂O, at the charge +1", "what_changes": "its partner (a small v is a vacancy)", "about": "These values are gathered from the members' own records, and the series may have further members that aren't given here. A pair of members is compared in the methods that have both. The methods disagree on it if two put it in opposite orders, each by more than any stated margin, and it's otherwise too close to tell if one is within that margin. Signs are counted likewise. A percentage is null where the mean size is within the margin. Agreement between methods doesn't show that they're right.", "quantities": [{"quantity": "the principal hyperfine coupling of ¹⁴N, for the shell and along the axis where it's largest in HSE06, in MHz", "methods_and_checks": ["These are calculated by DFT in VASP, in HSE06, a dielectric-dependent PBE0, r²SCAN and PBEsol, all at HSE06's static structure, with no spin–orbit coupling. Even in the hybrids, a small isotropic part can be off by tens of per cent or more for that reason, as each record's tests on radicals show. Each cell has one k-point. For the same spin density a coupling goes as 1/S. Against measured couplings, HSE06's median error in size was 7% for nuclei other than transition-metal guests' own, which passed our check, and 39% for those, which missed it: d³ and d⁵ ions were too small, and the d⁷ and d⁸ ions of Co, Ni and Cu too large."], "members": [{"member": "C_N, S = 1/2", "note": "never the lowest charge", "HSE06": 3.06, "DD-PBE0": 2.88, "r²SCAN": 4.16, "PBEsol": 4.46}, {"member": "N_O, S = 1/2", "HSE06": 67.4, "DD-PBE0": 70.8, "r²SCAN": 75.2, "PBEsol": 50.4}, {"member": "O_N, S = 1/2", "HSE06": 10.9, "DD-PBE0": 10.9, "r²SCAN": 12.5, "PBEsol": 11.3}, {"member": "P_Si, S = 1/2", "HSE06": 8.93, "DD-PBE0": 8.82, "r²SCAN": 10.5, "PBEsol": 9.69}], "agreement": {"margin": 1.0, "all methods": {"on_each_member's_sign": {"agree": 4, "disagree": 0}, "on_each_pair's_order": {"agree": 6, "disagree": 0}}, "DD-PBE0 against HSE06": {"on_each_member's_sign": {"agree": 4, "disagree": 0}, "on_each_pair's_order": {"agree": 6, "disagree": 0}, "mean_difference": 0.777, "mean_absolute_difference_as_percent_of_the_mean_size": 4.1, "mean_absolute_difference_in_changes_between_members_as_percent_of_their_mean_size": 5.6}, "r²SCAN against HSE06": {"on_each_member's_sign": {"agree": 4, "disagree": 0}, "on_each_pair's_order": {"agree": 6, "disagree": 0}, "mean_difference": 3.02, "mean_absolute_difference_as_percent_of_the_mean_size": 13.4, "mean_absolute_difference_in_changes_between_members_as_percent_of_their_mean_size": 10.3}, "PBEsol against HSE06": {"on_each_member's_sign": {"agree": 4, "disagree": 0}, "on_each_pair's_order": {"agree": 6, "disagree": 0}, "mean_difference": -3.61, "mean_absolute_difference_as_percent_of_the_mean_size": 21.7, "mean_absolute_difference_in_changes_between_members_as_percent_of_their_mean_size": 28.5}}}, {"quantity": "the principal hyperfine coupling of ¹⁷O, for the shell and along the axis where it's largest in HSE06, in MHz", "methods_and_checks": ["These are calculated by DFT in VASP, in HSE06, a dielectric-dependent PBE0, r²SCAN and PBEsol, all at HSE06's static structure, with no spin–orbit coupling. Even in the hybrids, a small isotropic part can be off by tens of per cent or more for that reason, as each record's tests on radicals show. Each cell has one k-point. For the same spin density a coupling goes as 1/S. Against measured couplings, HSE06's median error in size was 7% for nuclei other than transition-metal guests' own, which passed our check, and 39% for those, which missed it: d³ and d⁵ ions were too small, and the d⁷ and d⁸ ions of Co, Ni and Cu too large."], "members": [{"member": "C_N, S = 1/2", "note": "never the lowest charge", "HSE06": -34.0, "DD-PBE0": -34.7, "r²SCAN": -34.9, "PBEsol": -29.7}, {"member": "N_O, S = 1/2", "HSE06": -1.52, "DD-PBE0": -1.37, "r²SCAN": -2.01, "PBEsol": -2.47}, {"member": "O_N, S = 1/2", "HSE06": -24.5, "DD-PBE0": -24.4, "r²SCAN": -26.8, "PBEsol": -24.5}, {"member": "P_Si, S = 1/2", "HSE06": -35.6, "DD-PBE0": -35.9, "r²SCAN": -37.9, "PBEsol": -34.2}], "agreement": {"margin": 1.0, "all methods": {"on_each_member's_sign": {"agree": 4, "disagree": 0}, "on_each_pair's_order": {"agree": 6, "disagree": 0}}, "DD-PBE0 against HSE06": {"on_each_member's_sign": {"agree": 4, "disagree": 0}, "on_each_pair's_order": {"agree": 6, "disagree": 0}, "mean_difference": -0.187, "mean_absolute_difference_as_percent_of_the_mean_size": 1.3, "mean_absolute_difference_in_changes_between_members_as_percent_of_their_mean_size": 2.6}, "r²SCAN against HSE06": {"on_each_member's_sign": {"agree": 4, "disagree": 0}, "on_each_pair's_order": {"agree": 6, "disagree": 0}, "mean_difference": -1.5, "mean_absolute_difference_as_percent_of_the_mean_size": 6.3, "mean_absolute_difference_in_changes_between_members_as_percent_of_their_mean_size": 6.1}, "PBEsol against HSE06": {"on_each_member's_sign": {"agree": 4, "disagree": 0}, "on_each_pair's_order": {"agree": 6, "disagree": 0}, "mean_difference": 1.19, "mean_absolute_difference_as_percent_of_the_mean_size": 7.0, "mean_absolute_difference_in_changes_between_members_as_percent_of_their_mean_size": 15.3}}}, {"quantity": "the principal hyperfine coupling of ²⁹Si, for the shell and along the axis where it's largest in HSE06, in MHz", "methods_and_checks": ["These are calculated by DFT in VASP, in HSE06, a dielectric-dependent PBE0, r²SCAN and PBEsol, all at HSE06's static structure, with no spin–orbit coupling. Even in the hybrids, a small isotropic part can be off by tens of per cent or more for that reason, as each record's tests on radicals show. Each cell has one k-point. For the same spin density a coupling goes as 1/S. Against measured couplings, HSE06's median error in size was 7% for nuclei other than transition-metal guests' own, which passed our check, and 39% for those, which missed it: d³ and d⁵ ions were too small, and the d⁷ and d⁸ ions of Co, Ni and Cu too large."], "members": [{"member": "C_N, S = 1/2", "note": "never the lowest charge", "HSE06": 31.4, "DD-PBE0": 34.0, "r²SCAN": 31.1, "PBEsol": 18.5}, {"member": "N_O, S = 1/2", "HSE06": -91.0, "DD-PBE0": -92.1, "r²SCAN": -93.1, "PBEsol": -90.3}, {"member": "O_N, S = 1/2", "HSE06": 47.0, "DD-PBE0": 48.8, "r²SCAN": 48.2, "PBEsol": 39.1}, {"member": "P_Si, S = 1/2", "HSE06": 35.4, "DD-PBE0": 36.9, "r²SCAN": 36.4, "PBEsol": 28.4}], "agreement": {"margin": 1.0, "all methods": {"on_each_member's_sign": {"agree": 4, "disagree": 0}, "on_each_pair's_order": {"agree": 6, "disagree": 0}}, "DD-PBE0 against HSE06": {"on_each_member's_sign": {"agree": 4, "disagree": 0}, "on_each_pair's_order": {"agree": 6, "disagree": 0}, "mean_difference": 1.2, "mean_absolute_difference_as_percent_of_the_mean_size": 3.4, "mean_absolute_difference_in_changes_between_members_as_percent_of_their_mean_size": 2.7}, "r²SCAN against HSE06": {"on_each_member's_sign": {"agree": 4, "disagree": 0}, "on_each_pair's_order": {"agree": 6, "disagree": 0}, "mean_difference": -0.05, "mean_absolute_difference_as_percent_of_the_mean_size": 2.2, "mean_absolute_difference_in_changes_between_members_as_percent_of_their_mean_size": 2.7}, "PBEsol against HSE06": {"on_each_member's_sign": {"agree": 4, "disagree": 0}, "on_each_pair's_order": {"agree": 6, "disagree": 0}, "mean_difference": -6.77, "mean_absolute_difference_as_percent_of_the_mean_size": 13.9, "mean_absolute_difference_in_changes_between_members_as_percent_of_their_mean_size": 10.0}}}]}